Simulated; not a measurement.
{"film": "amorphous In–Ga–Zn oxide (In:Ga:Zn = 2:3:1)", "defect": "one F in place of an O", "series": "F atoms in place of O in amorphous In–Ga–Zn oxide (In:Ga:Zn = 2:3:1), from site to site", "method": "Plane-wave PAW DFT in our DFT code, at the one k-point (¼, ¼, ¼) and at the film's own fixed lattice. r²SCAN found the structures, with the middle of a smooth cutoff at 330 eV in the searches and then at 540 eV. HSE06, DD-PBE0 and HISS are single points at those structures, at 510 eV. DD-PBE0 has 1/ε∞ = 0.282 of exact exchange, by the film's calculated ε∞, and HISS is a double range-separated hybrid. An even number of electrons was relaxed without spin, and then tested for a lower magnetic state in r²SCAN, but not in the hybrids. \"HSE06, relaxed\" is no single point, but has each structure converged again in HSE06. At each charge DFT relaxed starting structures about the site. Where a first round of those gave a form of the wanted sort, with an even number of electrons, a learned potential proposed more. The lowest form of that sort was taken, which needn't be the lowest in the cell. Where hops were searched, it then settled, step by step, into any lower minimum that it reaches with its charge kept, either over less than 0.2 eV or, if that minimum is no hop away, by a way no higher than its lowest hop. The film wasn't annealed about it. At +1 it's the ion F⁻ at the chosen O's site, or within 2.5 Å of it. At −1, r²SCAN searched for a form that traps two further electrons on metals, of which one lies within 4.2 Å of that site or of the ion. Where there is none, or the level (+1/−1) lies over the conduction edge, it's a shallow donor as far as this search shows, and any such trap is at most metastable. Its starts had the ion at or beside its site, so that form and level are for an ion that has had no time to diffuse away. Parting into a neutral vacancy and a distant ion is often lower, and is estimated apart, where both were calculated. That adds the vacancy's formation energy to that of the added ion that is its cell's lowest in r²SCAN, with no interaction or barrier. Charge 0 wasn't searched, since all three traps of one electron that we tested gave it to the band in a larger cell. A hop moves the defect by over 1.5 Å, or changes which anions are bonded to each other. It keeps its charge all the way, and in r²SCAN has a barrier back of at least 0.15 eV. Ways on which the charge leaves for a band weren't aimed at, and don't count. A move of under 2.5 Å counts only if the ion both loses a metal and gains one. Changing places with an O was hardly searched. A hop may only cross the void that it's in, and leaving that can take several times as much, so the lowest doesn't show how mobile it is. Its hops were aimed at places between the film's atoms. Most leave its own site vacant, though an O may move in. Those by way of a second vacancy, which may be far lower, weren't searched. A hop's barrier is r²SCAN's highest saddle over the start, with no zero-point energy or correction for images. Where it has several, those within 0.1 eV of that one were tested too, and some lower ones, as where its prefactor is large. Its rate adds the waiting time over any of them that lengthens the wait by a quarter or more in some method. An untested one may still be the slowest. A rate is along that one way, and counts no time in any minimum but the start. A hop's end may fall further. A single hop may be undone, so these aren't the activation energies of diffusion. Climbing-image nudged elastic bands (NEBs) ran towards the likeliest neighbouring minima. A saddle was sought at each hump, and any that converged was relaxed down both sides, until saddles, or NEBs with no hump, joined the two ends, or a few rounds had run. The lowest hops found are given, with each sort of end in turn. Rates are from harmonic transition-state theory with quantum modes and no thermal expansion, times Skodje and Truhlar's tunnelling factor for a parabolic barrier. A prefactor is one saddle's rate divided by exp(−barrier/kT), so it includes the zero-point energy, which the barrier leaves out. Every method's rate has r²SCAN's prefactor, in which any other mode within 15 cm⁻¹ of zero counts as 15. The modes are the whole cell's, at the lower cutoff. Structures and charges are r²SCAN's. A way that was still unjoined after a few rounds of NEBs was dropped, unless those put it under every joined hop, in which case more were run. In, Ga and Zn count as bonded to O, F or N within 2.65, 2.35 and 2.5 Å, and to Cl within 0.35 more. Two anions are bonded within 2.1 Å, or 2.3 with Cl. A metal's count of O leaves out an added O₂. Its bond to O is broken or made if it passes that length by 0.15 Å on both sides.", "film's_making": "The film is modelled by 8 cubic, periodic and stoichiometric cells of 174 atoms, with no surface and no hydrogen of their own. A learned potential cooled each from a melt, at 10 K/ps from 1,900 to 700 K, at no pressure. r²SCAN relaxed the cells to zero pressure, though a cube keeps a shear stress of about 1 GPa, and aged them: it put a vacancy (neutral, and +2) or a proton at each O, or a hydride beside each metal atom, relaxed, undid that and relaxed again, and kept any form that was over 0.04 eV lower with no O–O or metal–metal bond. A wider search can still find lower ones. A sputtered or ALD film isn't made so, and its structure may differ.", "known_errors": "At 14 sites of seven such defects in two compositions, r²SCAN's search was repeated with about twice the starts and paths. Two, of F and Cl in an O's place, found lower starts and hadn't ended. Of the others' 14 lowest barriers, eight stayed within 0.05 eV, and six fell, by 3 to 23%, so a lower hop is often missed. Converged again in cells four times as large, in r²SCAN at the lower cutoff, 13 barriers moved by 0.06 eV (root mean square; 4% of their mean), and one of them by about 20%. Another, which moves 26 atoms, didn't converge there. At the same structures, 94 r²SCAN barriers, none of them O₂'s, differed in VASP by 0.05 eV (root mean square; 4% of their mean), and the oxide ion's by 9%. Against the RPA at the same structures, 131 barriers of F, Cl, N₂ and the oxide ion differed by 8% in r²SCAN, 4% in HSE06, 5% in DD-PBE0 and 14% in HISS (root mean squares, over their mean of 1.3 eV). These defects' prefactors weren't tested, and nor was the harmonic approximation.", "lab_check": "We know of no measured barrier or rate that is surely this defect's, so these values are unchecked.", "cell": {"atoms": "In24 Ga36 Zn12 O102", "side_Å": 13.04, "film's_density_g/cm³": 5.81}, "site": "cell 4, site 146 (In2Ga2), an O that was chosen at random, apart from its cell's others", "charges": [{"charge": "+1", "start": {"it_is": "a fluoride ion", "its_anions": [{"atom": "F", "its_metals_(and_how_many_O_each_has)": "Ga at 2.18 Å (5 O), Ga at 2.25 Å (4 O), In at 2.29 Å (4 O), In at 2.35 Å (5 O)", "Bader_charge_e": -0.8}]}, "search": "36 relaxations at neighbouring places, 31 NEBs and 27 saddles, some of which may be the same", "hops": [{"hop": "F moves to another place", "its_move_Å": 2.87, "its_metals": {"kept": "In", "lost": "InGa2", "gained": "Ga"}, "from_its_site_at_the_start_and_the_end_Å": [0.2, 3.0], "an_O_ends_within_1_Å_of_where_it_was": true, "saddles_on_the_way": 2, "film's_change": {"furthest_move": "F by 2.87 Å", "move_over_0.5_Å": "1 F, 8 O, 2 Ga, 2 Zn and 2 In", "bonds_broken": "4 In–O, 2 Ga–O and 2 Zn–O", "bonds_made": "2 In–O, 3 Ga–O and 1 Zn–O"}, "saddle": {"its_unstable_mode_moves_most": "F", "its_anions": [{"atom": "F", "its_metals_(and_how_many_O_each_has)": "In at 2.02 Å (4 O)", "Bader_charge_e": -0.8}], "atoms_within_3.5_Å_of_the_moving_F_xyz": "F 0.00 0.00 0.00; In -1.41 0.16 1.44; Ga 0.62 2.18 -0.85; O 1.57 0.81 -1.69; Ga -0.77 -2.31 -0.73; O 0.58 2.25 1.03; O -1.00 -1.05 -2.10; O -1.78 -1.79 0.75; O 2.49 -0.46 1.15; O 1.03 -2.61 -0.37; O 0.02 -0.20 2.84; Ga 2.83 0.04 -0.58; Zn 1.51 0.87 2.31; O -1.16 2.10 -1.65; Ga 0.51 -0.25 -3.01; O -2.90 1.03 0.13; Ga 1.90 -2.20 1.25; In -2.95 -0.11 -1.82", "imaginary_wavenumber_cm⁻¹": 81}, "end": {"it_is": "a fluoride ion", "its_anions": [{"atom": "F", "its_metals_(and_how_many_O_each_has)": "In at 2.15 Å (5 O), Ga at 2.26 Å (4 O)", "Bader_charge_e": -0.82}]}, "end_over_the_start_eV": {"r²SCAN": 1.28, "HSE06": 1.32, "DD-PBE0": 1.34, "HISS": 1.38, "HSE06, relaxed": 1.32}, "barrier_eV": {"r²SCAN": 1.74, "HSE06": 1.81, "DD-PBE0": 1.84, "HISS": 1.9, "HSE06, relaxed": 1.79}, "barrier's_range_across_methods": {"eV": 0.16, "percent_of_their_mean": 9}, "zero-point_change_eV": -0.02, "rates": {"100 °C": {"prefactor_THz": 20.0, "log10_of_the_rate_per_second": {"r²SCAN": -10.2, "HSE06": -11.1, "DD-PBE0": -11.6, "HISS": -12.4, "HSE06, relaxed": -10.9}, "range_in_decades": 2.2}, "250 °C": {"prefactor_THz": 19.0, "log10_of_the_rate_per_second": {"r²SCAN": -3.5, "HSE06": -4.1, "DD-PBE0": -4.5, "HISS": -5.1, "HSE06, relaxed": -4.0}, "range_in_decades": 1.6}, "400 °C": {"prefactor_THz": 18.0, "log10_of_the_rate_per_second": {"r²SCAN": 0.2, "HSE06": -0.3, "DD-PBE0": -0.5, "HISS": -1.0, "HSE06, relaxed": -0.2}, "range_in_decades": 1.2}}, "notes": ["Much of the cell rearranges on the way, so its barrier and prefactor may depend strongly on the cell's size."]}], "barriers_of_the_other_hops_that_were_found,_in_r²SCAN_at_the_lower_cutoff_eV": [2.09, 2.1, 2.2, 2.65], "notes": ["While its hops were searched, it settled 0.16 eV under the first search's lowest form, in r²SCAN, and they start from there.", "r²SCAN's search also met a minimum 0.93 eV under the start, with the defect 3.0 Å away and 6 of the atoms moved by over 0.5 Å."]}], "note_on_the_runs": "A run of rough relaxations has up to four, with the time of all and the steps of the longest.", "run_times": ["rough r²SCAN relaxations of a search, in our DFT code, 10 runs (174 atoms): 458 to 1,135 s each on 4 vCPUs (AMD EPYC, AMD EPYC 9755, Intel Xeon).", "rough r²SCAN bands, with their saddles and descents, in our DFT code, 31 runs (174 atoms): 234 to 4,261 s each on 4 vCPUs (AMD EPYC, AMD EPYC 9755, Intel Xeon).", "r²SCAN saddle search and single point, in our DFT code (174 atoms): 309 s on 8 vCPUs (AMD EPYC 9755).", "single points in HSE06, DD-PBE0, HISS, with the search for lower states, in our DFT code, 2 runs (174 atoms): 46 to 54 s each on one H100.", "HSE06 saddle search and single point, in our DFT code (174 atoms): 33 s on one H100.", "r²SCAN relaxation and single point, in our DFT code (174 atoms): 333 s on 8 vCPUs (AMD EPYC 9755).", "HSE06 relaxation and single point, in our DFT code (174 atoms): 26 s on one H100.", "the whole cell's rough r²SCAN force constants, by finite differences, in our DFT code, 2 runs (174 atoms): 217 to 218 s each on one H100."]}